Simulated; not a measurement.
{"series": "Ordered monolayers: R = 1H,1H,2H,2H-perfluorodecyl; bare Ni(111); 2.75 molecules per nm²", "what_changes": "the head", "about": "These values are gathered from the members' own records, and the series may have further members that aren't given here. A pair of members is compared in the methods that have both. The methods disagree on it if two put it in opposite orders, each by more than any stated margin, and it's otherwise too close to tell if one is within that margin. Signs are counted likewise. A percentage is null where the mean size is within the margin. Agreement between methods doesn't show that they're right.", "quantities": [{"quantity": "the energy of the equation, per molecule, in eV", "methods_and_checks": ["Plane-wave PAW DFT in VASP 6.6.1, at 0 K with no vibrations. rev-vdW-DF2 relaxed the structures, and r²SCAN+rVV10, optB88-vdW and BEEF-vdW are single points on those. These calculations missed our marks against measured monolayers, as their changes of work function are off by 69 to 87%, mostly too negative, and their energies are unchecked. A second, harder search of 55 random layers found a packing over 0.1 eV lower for 3 of them, by up to 0.3 eV (16%). It moved their changes of work function, which depend strongly on the packing, by about 0.14 eV (12%) on average, and by up to 1.6 eV."], "members": [{"member": "R–COOH → RCOO* + ½ H₂", "rev-vdW-DF2": -1.4, "r²SCAN+rVV10": -1.79, "optB88-vdW": -1.91, "BEEF-vdW": -1.37}, {"member": "R–C≡CH → RCC* + ½ H₂", "rev-vdW-DF2": -2.6, "r²SCAN+rVV10": -2.79, "optB88-vdW": -2.85, "BEEF-vdW": -2.13}, {"member": "R–NH₂ → RNH₂*", "rev-vdW-DF2": -1.72, "r²SCAN+rVV10": -1.94, "optB88-vdW": -2.19, "BEEF-vdW": -1.5}, {"member": "R–OH → RO* + ½ H₂", "rev-vdW-DF2": -1.21, "r²SCAN+rVV10": -1.63, "optB88-vdW": -1.7, "BEEF-vdW": -1.07}, {"member": "R–PO(OH)₂ → RPO₃* + H₂", "rev-vdW-DF2": -1.44, "r²SCAN+rVV10": -2.01, "optB88-vdW": -2.01, "BEEF-vdW": -1.32}, {"member": "R–PO(OH)₂ → RPO₃H* + ½ H₂", "rev-vdW-DF2": -1.81, "r²SCAN+rVV10": -2.36, "optB88-vdW": -2.35, "BEEF-vdW": -1.61}, {"member": "R–SH → RS* + ½ H₂", "rev-vdW-DF2": -2.35, "r²SCAN+rVV10": -2.56, "optB88-vdW": -2.75, "BEEF-vdW": -2.12}, {"member": "R–SO₃H → RSO₃* + ½ H₂", "rev-vdW-DF2": -1.77, "r²SCAN+rVV10": -2.4, "optB88-vdW": -2.33, "BEEF-vdW": -1.67}], "agreement": {"margin": 0.1, "all methods": {"on_each_member's_sign": {"agree": 8, "disagree": 0}, "on_each_pair's_order": {"agree": 22, "disagree": 0, "too_close_to_tell": 6}}, "r²SCAN+rVV10 against rev-vdW-DF2": {"on_each_member's_sign": {"agree": 8, "disagree": 0}, "on_each_pair's_order": {"agree": 23, "disagree": 0, "too_close_to_tell": 5}, "mean_difference": -0.397, "mean_absolute_difference_as_percent_of_the_mean_size": 22.2, "mean_absolute_difference_in_changes_between_members_as_percent_of_their_mean_size": 37.7}, "optB88-vdW against rev-vdW-DF2": {"on_each_member's_sign": {"agree": 8, "disagree": 0}, "on_each_pair's_order": {"agree": 23, "disagree": 0, "too_close_to_tell": 5}, "mean_difference": -0.474, "mean_absolute_difference_as_percent_of_the_mean_size": 26.5, "mean_absolute_difference_in_changes_between_members_as_percent_of_their_mean_size": 20.9}, "BEEF-vdW against rev-vdW-DF2": {"on_each_member's_sign": {"agree": 8, "disagree": 0}, "on_each_pair's_order": {"agree": 23, "disagree": 0, "too_close_to_tell": 5}, "mean_difference": 0.189, "mean_absolute_difference_as_percent_of_the_mean_size": 10.6, "mean_absolute_difference_in_changes_between_members_as_percent_of_their_mean_size": 26.2}}}, {"quantity": "the change of work function, in eV", "methods_and_checks": ["Plane-wave PAW DFT in VASP 6.6.1, at 0 K with no vibrations. rev-vdW-DF2 relaxed the structures, and r²SCAN+rVV10, optB88-vdW and BEEF-vdW are single points on those. These calculations missed our marks against measured monolayers, as their changes of work function are off by 69 to 87%, mostly too negative, and their energies are unchecked. A second, harder search of 55 random layers found a packing over 0.1 eV lower for 3 of them, by up to 0.3 eV (16%). It moved their changes of work function, which depend strongly on the packing, by about 0.14 eV (12%) on average, and by up to 1.6 eV."], "members": [{"member": "R–COOH → RCOO* + ½ H₂", "rev-vdW-DF2": 0.34, "r²SCAN+rVV10": 0.43, "optB88-vdW": 0.4, "BEEF-vdW": 0.52}, {"member": "R–C≡CH → RCC* + ½ H₂", "rev-vdW-DF2": 0.15, "r²SCAN+rVV10": 0.36, "optB88-vdW": 0.2, "BEEF-vdW": 0.31}, {"member": "R–NH₂ → RNH₂*", "rev-vdW-DF2": -1.2, "r²SCAN+rVV10": -1.1, "optB88-vdW": -1.17, "BEEF-vdW": -1.09}, {"member": "R–OH → RO* + ½ H₂", "rev-vdW-DF2": -0.19, "r²SCAN+rVV10": 0.11, "optB88-vdW": -0.15, "BEEF-vdW": -0.05}, {"member": "R–PO(OH)₂ → RPO₃* + H₂", "rev-vdW-DF2": 0.91, "r²SCAN+rVV10": 1.14, "optB88-vdW": 0.99, "BEEF-vdW": 1.16}, {"member": "R–PO(OH)₂ → RPO₃H* + ½ H₂", "rev-vdW-DF2": -0.03, "r²SCAN+rVV10": 0.05, "optB88-vdW": 0.01, "BEEF-vdW": 0.13}, {"member": "R–SH → RS* + ½ H₂", "rev-vdW-DF2": -0.06, "r²SCAN+rVV10": 0.03, "optB88-vdW": -0.02, "BEEF-vdW": 0.11}, {"member": "R–SO₃H → RSO₃* + ½ H₂", "rev-vdW-DF2": -0.78, "r²SCAN+rVV10": -0.82, "optB88-vdW": -0.74, "BEEF-vdW": -0.6}], "agreement": {"margin": 0.3, "all methods": {"on_each_member's_sign": {"agree": 4, "disagree": 0, "too_close_to_tell": 4}, "on_each_pair's_order": {"agree": 20, "disagree": 0, "too_close_to_tell": 8}}, "r²SCAN+rVV10 against rev-vdW-DF2": {"on_each_member's_sign": {"agree": 4, "disagree": 0, "too_close_to_tell": 4}, "on_each_pair's_order": {"agree": 20, "disagree": 0, "too_close_to_tell": 8}, "mean_difference": 0.132, "mean_absolute_difference_as_percent_of_the_mean_size": 31.1, "mean_absolute_difference_in_changes_between_members_as_percent_of_their_mean_size": 16.3}, "optB88-vdW against rev-vdW-DF2": {"on_each_member's_sign": {"agree": 4, "disagree": 0, "too_close_to_tell": 4}, "on_each_pair's_order": {"agree": 22, "disagree": 0, "too_close_to_tell": 6}, "mean_difference": 0.0475, "mean_absolute_difference_as_percent_of_the_mean_size": 10.4, "mean_absolute_difference_in_changes_between_members_as_percent_of_their_mean_size": 2.2}, "BEEF-vdW against rev-vdW-DF2": {"on_each_member's_sign": {"agree": 4, "disagree": 0, "too_close_to_tell": 4}, "on_each_pair's_order": {"agree": 22, "disagree": 0, "too_close_to_tell": 6}, "mean_difference": 0.169, "mean_absolute_difference_as_percent_of_the_mean_size": 36.9, "mean_absolute_difference_in_changes_between_members_as_percent_of_their_mean_size": 5.8}}}]}